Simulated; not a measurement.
{"property": "how strain changes a point defect's energies", "host": "polar Hf0.5Zr0.5O2 with its cations ordered", "formula": "HfZrO4", "defect": "N on a site of O paired with Y on a site of Hf", "symbol": "N_O–Y_Hf", "method": "Plane-wave PAW DFT, in a supercell of 144 sites with one k-point away from Γ, Gaussian smearing of 0.01 eV and no symmetry, at 0 K and without vibrations, dispersion or spin–orbit coupling. Each charge starts from its own lowest site, structure and spin, which a search of many sites, rebonded shapes and random moves had found in r²SCAN and HSE06, without strain and with an older build. HSE06 relaxed the atoms to 0.005 eV/Å without strain, and to 0.01 at each strain of the series. DD-r²SCAN and r²SCAN each moved the atoms again, without strain. Each method has its own lattice and elastic constants, and its cutoff's middle is 510 eV in HSE06, 570 eV in DD-r²SCAN and 570 eV in r²SCAN. DD-r²SCAN is a dielectric-dependent global hybrid on r²SCAN, whose 20.5% of exact exchange is the inverse of r²SCAN's optical permittivity. Each relaxed cell was searched for lower electronic states, with an open shell's net spin held. A strained one starts from the unstrained structure and magnetic order, so another form may come lower under strain. Dipoles come from the stress less the perfect supercell's, averaged over the defect's own symmetry. Charged formation energies have Kumagai and Oba's correction, with r²SCAN's static permittivity and its slope in the strain. Their dipoles take the band edge's own slope, in place of the program's estimated offset.", "known_error": "Against measurements, and as a share of their mean size, HSE06 missed the volumes of 12 dopants in Si, Ge, GaAs and diamond by 20% on average, the pressure shifts of 16 levels in Si, Ge, GaAs and InP by 19%, and the traceless dipoles of 6 defects in Si and diamond by 26%, with every clear sign right. Most of those levels' shifts are largely the band's own. No other host was checked, and so no oxide or nitride.", "definitions": "Strain and stress are positive in tension. The conventional cell's a lies along x and its b in the plane of x and y, and tensors are listed as xx, yy, zz, yz, xz and xy. The elastic dipole is minus the formation energy's slope in the strain, with the atoms' chemical potentials fixed. The relaxation volume is that energy's slope in the pressure, where 1 Å³ is 6.24 meV/GPa. It's the crystal's change of volume at a fixed number of sites. An atom's listed neighbours are only its nearest, and may leave out bonds that are over about a tenth longer. A charged defect's values depend on where its electrons go, and have the Fermi level tied to the valence band's top unless they name the conduction band. Where a strain splits either edge, dipoles and slopes take its mean, while the series takes the highest valence state and the lowest conduction one. Under biaxial strain the crystal is a film on the named plane with a free face, and under uniaxial stress a bar along the named direction with free sides, both by linear elasticity. The values hold only for the printed form and its copies under the host's symmetry. Any form on an unlike site or along an unlike bond wasn't strained, though it can lie close in energy and have slopes of the other sign.", "notes": ["By the search it can also take the charge -2, 0, +1, +4 and +6, at which it wasn't strained.", "All the methods share a supercell and k-point that needn't have the host's symmetry. Where an unpaired electron has nearly equal orbitals to choose from, that can pick one or turn the dipole."], "host_crystal": {"space_group": "Pc", "a_b_c_Å": {"HSE06": [5.256, 5.046, 5.072], "DD-r²SCAN": [5.242, 5.034, 5.059], "r²SCAN": [5.265, 5.051, 5.078]}, "β_in_HSE06_degrees": 90.2, "volume_per_atom_Å3": {"HSE06": 11.21, "DD-r²SCAN": 11.13, "r²SCAN": 11.25}, "bulk_modulus_GPa": {"HSE06": 215, "DD-r²SCAN": 227, "r²SCAN": 214}, "elastic_constants_in_HSE06_GPa": {"C11": 370, "C12": 141, "C13": 105, "C22": 415, "C23": 132, "C25": 3, "C33": 406, "C35": 3, "C44": 95, "C46": -2, "C55": 88, "C66": 130}, "band_gap_eV": {"HSE06": 5.63, "DD-r²SCAN": 6.36, "r²SCAN": 4.47}, "gap_under_pressure_meV_per_GPa": {"HSE06": 10.9, "DD-r²SCAN": 13.5, "r²SCAN": 13.0}, "dipole_to_add_per_unit_charge_for_the_conduction_band_in_HSE06_eV": [-0.3, 3.6, 4.3, 0.0, 0.6, 0.0]}, "states": [{"charge": 3, "net_spin_μB": 1, "structure_in_HSE06": {"point_group_within_0.04_Å": "1", "in_words": "One Y has 6 O at 2.08 to 2.44 Å, 1 N at 2.33 Å and 1 O at 2.76 Å, and lies 0.29 Å from a site of Hf, which in the perfect crystal has 7 neighbours at a mean 2.15 Å. One N lies between the sites, with 2 O at 1.32 to 1.34 Å, 1 Zr at 2.26 Å and 1 Y at 2.33 Å. A site of O, which in the perfect crystal has 3 neighbours at a mean 2.11 Å, is empty, with 1 Y at 2.19 Å, 1 Hf at 2.35 Å and 1 Zr at 2.43 Å from its middle. The host's other largest moves are O by 0.44 Å, O by 0.40 Å and Zr by 0.38 Å. The largest moments, in μB, are 0.47 on N, 0.21 on O and 0.14 on O.", "nearest_atoms_Å": ["N 0.64 0.33 -0.86", "Y 0.07 -1.07 0.92", "O 0.80 0.10 -2.15", "O 1.80 0.21 -0.22", "O -1.30 -2.11 2.09", "O 0.82 0.12 2.60", "O 1.45 -2.36 2.04", "Zr -0.22 2.08 -2.00", "O -1.44 -1.96 -0.57", "Hf -2.62 1.83 0.79", "O 1.36 -2.32 -0.61", "O -1.72 0.58 2.20"]}, "Bader_charges_and_volumes_in_HSE06": "Y +2.24 e and 11.7 Å³; N +0.09 e and 9.0 Å³; the perfect host's Hf +2.78 e and 9.7 Å³; the perfect host's O -1.38 e and 11.9 Å³; the perfect host's Zr +2.74 e and 9.8 Å³", "elastic_dipole_eV": {"HSE06": [21.6, 17.4, 20.2, 0.1, -0.2, -4.4], "DD-r²SCAN": [22.1, 17.5, 20.3, -0.3, -0.2, -4.7], "r²SCAN": [21.6, 17.5, 19.8, -0.3, -0.4, -4.3]}, "relaxation_volume_Å3": {"HSE06": 14.8, "DD-r²SCAN": 14.2, "r²SCAN": 14.8}, "relaxation_volume_with_the_Fermi_level_at_the_conduction_band_Å3": {"HSE06": 20.1, "DD-r²SCAN": 20.7, "r²SCAN": 21.0}, "slopes_of_the_formation_energy": {"meV_per_%_of_biaxial_strain": {"(0 0 1)": {"HSE06": -272, "DD-r²SCAN": -273, "r²SCAN": -272}}, "meV_per_%_of_strain_under_uniaxial_stress": {"[1 0 0]": {"HSE06": -132, "DD-r²SCAN": -132, "r²SCAN": -129}}}}, {"charge": 2, "net_spin_μB": 0, "structure_in_HSE06": {"point_group_within_0.1_Å": "1", "in_words": "One Y has 6 O at 2.14 to 2.32 Å, and lies on a site of Hf, which in the perfect crystal has 7 neighbours at a mean 2.15 Å. One N lies between the sites, with 2 O at 1.43 to 1.44 Å, 1 Zr at 2.11 Å and 1 Zr at 2.28 Å. A site of O, which in the perfect crystal has 3 neighbours at a mean 2.10 Å, is empty, with 1 Y at 2.23 Å, 1 Zr at 2.24 Å and 1 Zr at 2.46 Å from its middle. The host's other largest moves are O by 0.58 Å, Zr by 0.42 Å and O by 0.37 Å.", "nearest_atoms_Å": ["Y -0.68 -0.82 -1.54", "N 0.76 0.62 1.17", "O 1.12 0.37 2.54", "O 2.02 0.86 0.51", "Zr 1.83 -1.18 1.05", "O -1.49 1.02 -2.28", "O -2.01 -1.85 -0.13", "O -2.22 -1.86 -2.77", "Zr -0.99 2.08 1.14", "O 1.18 0.25 -2.20", "O 0.54 -2.24 -2.79", "O 0.63 -2.19 -0.21"]}, "Bader_charges_and_volumes_in_HSE06": "Y +2.27 e and 12.2 Å³; N -0.28 e and 9.8 Å³", "elastic_dipole_eV": {"HSE06": [14.2, 20.5, 15.0, 0.7, 5.1, -0.3], "DD-r²SCAN": [14.5, 21.1, 15.2, 0.6, 5.3, -0.7], "r²SCAN": [14.3, 20.8, 14.9, 0.6, 5.0, -0.6]}, "relaxation_volume_Å3": {"HSE06": 12.0, "DD-r²SCAN": 11.7, "r²SCAN": 12.2}, "relaxation_volume_with_the_Fermi_level_at_the_conduction_band_Å3": {"HSE06": 15.5, "DD-r²SCAN": 16.0, "r²SCAN": 16.4}, "slopes_of_the_formation_energy": {"meV_per_%_of_biaxial_strain": {"(0 0 1)": {"HSE06": -259, "DD-r²SCAN": -264, "r²SCAN": -261}}, "meV_per_%_of_strain_under_uniaxial_stress": {"[1 0 0]": {"HSE06": -59, "DD-r²SCAN": -56, "r²SCAN": -57}}}}], "levels": [{"transition": "(+3/+2)", "notes": ["These charges' lowest forms are different centres, on unlike sites, along unlike axes or with their parts exchanged. So this level and its shifts hold only if the defect can move from one to the other."], "above_the_valence_band_eV": {"HSE06": 1.39, "DD-r²SCAN": 1.73, "r²SCAN": 0.65}, "growth_of_its_distance_from_the_valence_band_meV_per_GPa": {"HSE06": -17, "DD-r²SCAN": -16, "r²SCAN": -16}, "growth_of_its_distance_from_the_conduction_band_meV_per_GPa": {"HSE06": 28, "DD-r²SCAN": 29, "r²SCAN": 29}}], "agreement_of_the_methods": "Each of the defect's volumes and slopes has 3 methods. Of the 10 that aren't close to zero, they agree on every sign, and their range is a median 4% of the largest size. They agree on the order of the charges' volumes.", "series_in_HSE06": {"hydrostatic_pressure": {"volume_change_%": [-1.5, 0.0, 1.5], "pressure_GPa": [3.38, 0.0, -3.06], "band_gap_eV": [5.668, 5.627, 5.598], "charge_+3": {"change_in_formation_energy_meV": [290, 0, -304], "the_same_at_the_conduction_band_meV": [414, 0, -390], "mean_distance_from_Y_to_its_4_nearest_O_Å": [2.183, 2.193, 2.204], "mean_distance_from_N_to_its_2_nearest_O_Å": [1.326, 1.327, 1.327]}, "charge_+2": {"change_in_formation_energy_meV": [237, 0, -243], "the_same_at_the_conduction_band_meV": [320, 0, -300], "mean_distance_from_Y_to_its_6_nearest_O_Å": [2.221, 2.232, 2.243], "mean_distance_from_N_to_its_2_nearest_O_Å": [1.437, 1.439, 1.44]}, "(+3/+2)_between_different_centres_above_the_valence_band_eV": [1.334, 1.388, 1.448]}, "biaxial_strain_on_(0 0 1)": {"strain_%": [-2.0, -1.0, 0.0, 1.0, 2.0], "stress_GPa": [-10.21, -4.89, 0.0, 4.36, 8.01], "volume_change_per_unit_strain": 1.42, "band_gap_eV": [5.648, 5.638, 5.627, 5.625, 5.643], "rise_of_the_valence_top_beyond_its_mean_slope_meV": [0, -1, 0, -4, -19], "charge_+3": {"change_in_formation_energy_meV": [515, 259, 0, -275, -578], "the_same_at_the_conduction_band_meV": [579, 293, 0, -280, -529], "mean_distance_from_Y_to_its_4_nearest_O_Å": [2.178, 2.185, 2.193, 2.203, 2.212], "mean_distance_from_N_to_its_2_nearest_O_Å": [1.324, 1.325, 1.327, 1.328, 1.329]}, "charge_+2": {"change_in_formation_energy_meV": [503, 253, 0, -262, -533], "the_same_at_the_conduction_band_meV": [545, 276, 0, -265, -501], "mean_distance_from_Y_to_its_6_nearest_O_Å": [2.209, 2.22, 2.232, 2.244, 2.256], "mean_distance_from_N_to_its_2_nearest_O_Å": [1.435, 1.437, 1.439, 1.44, 1.44]}, "(+3/+2)_between_different_centres_above_the_valence_band_eV": [1.376, 1.382, 1.388, 1.401, 1.433]}, "uniaxial_stress_along_[1 0 0]": {"strain_%": [-1.0, 0.0, 1.0], "stress_GPa": [-3.24, 0.0, 2.98], "volume_change_per_unit_strain": 0.55, "band_gap_eV": [5.607, 5.627, 5.648], "charge_+3": {"change_in_formation_energy_meV": [132, 0, -129], "the_same_at_the_conduction_band_meV": [73, 0, -65], "mean_distance_from_Y_to_its_4_nearest_O_Å": [2.19, 2.193, 2.197], "mean_distance_from_N_to_its_2_nearest_O_Å": [1.326, 1.327, 1.327]}, "charge_+2": {"change_in_formation_energy_meV": [58, 0, -58], "the_same_at_the_conduction_band_meV": [19, 0, -15], "mean_distance_from_Y_to_its_6_nearest_O_Å": [2.23, 2.232, 2.235], "mean_distance_from_N_to_its_2_nearest_O_Å": [1.438, 1.439, 1.439]}, "(+3/+2)_between_different_centres_above_the_valence_band_eV": [1.314, 1.388, 1.459]}}, "run_times": ["HSE06 relaxation and search for lower states of the perfect supercell, in the DFT code (144 atoms): 38 s on one H100.", "HSE06 relaxation and search for lower states, in the DFT code, 2 runs (144 atoms): 36 to 41 s each on one H100.", "HSE06 relaxations and searches for lower states under strain of the perfect supercell, in the DFT code, 2 runs (144 atoms): 71 to 140 s each on one H200.", "HSE06 relaxations and searches for lower states under strain of the perfect supercell, in the DFT code (144 atoms): 72 s on one H100.", "HSE06 relaxations and searches for lower states under strain, in the DFT code, 2 runs (144 atoms): 228 to 270 s each on one H100.", "DD-r²SCAN relaxation and search for lower states of the perfect supercell, in the DFT code (144 atoms): 51 s on one H100.", "DD-r²SCAN relaxation and search for lower states, in the DFT code, 2 runs (144 atoms): 46 to 51 s each on one H100.", "r²SCAN relaxation and search for lower states of the perfect supercell, in the DFT code (144 atoms): 185 s on 8 vCPUs (AMD EPYC).", "r²SCAN relaxation and search for lower states, in the DFT code, 2 runs (144 atoms): 406 to 412 s each on 8 vCPUs (AMD EPYC 9755)."]}